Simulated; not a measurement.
{"property": "ideal hydrostatic tensile strength", "host": "TiSi2", "host_structure": "C54", "load": "hydrostatic tension", "series": ["Ideal strengths of C54 TiSi2", "The ideal strength of crystals in hydrostatic tension"], "definition": "The crystal is expanded, with its atoms relaxed and its shape set so that the stress is the same in every direction. The strain is the mean linear one. The x axis is along [1 0 0]. The ideal strength is the first peak of the true stress against the engineering strain, along a path that keeps the cell's periodicity and the symmetry that the load leaves. It is an upper bound for a crystal with no defects, and real ones usually fail far below it.", "method": "r²SCAN, PBEsol and RPBE each relaxed the crystal and followed its own path, in VASP 6.6.1 (a patched build), in a cell of 6 atoms with 1,000 k-points and Methfessel–Paxton smearing of 0.2 eV. All values are from plane waves to 600 eV and the PAW datasets Ti_sv_GW and Si. Stresses were corrected for the basis's Pulay stress. An optimiser of ours relaxed whatever the load's symmetry leaves free, until what was left should change the stress by about 1% or 0.02 GPa, though a point, even the peak, can be some 6% high where the crystal is about to give way. The highest point was then nudged, within that symmetry, and relaxed again more tightly. A fall of under 2% or 0.12 GPa isn't counted as a peak. The peak is the highest calculated point, so its strain can be off by half a step, and its stress can be about 2% low. The runs had no spin, and at the highest stress a start from parallel moments found no lower state. r²SCAN's path was tested near its highest stress, and further back if it was unstable there. The test took the phonons by finite displacements (Phonopy), at the 6 wavevectors of a supercell of 36 atoms with 108 k-points, and long waves in every direction from the elastic constants under that stress. It misses instabilities at other wavevectors, and any that has healed by that strain. Wavevectors are in the conventional cell's reciprocal vectors. There is no spin–orbit coupling, zero-point motion or temperature.", "known_errors": "Values of this sort haven't been checked against measurements. In a sample of cases, a finer k-mesh with less smearing moved most peaks by under 1%, but several metals' by up to 7%. Where a curve pauses, the mesh can also decide whether that pause counts as the first peak, and so change the value severalfold. Single points in a second code, our DFT code, on the same structures gave most peak stresses within 2%, and all over 1 GPa within 6%. A metal's first slope is less certain than its peak. ", "peak_stress_GPa": {"r2SCAN": 20.8, "PBEsol": 23.1, "RPBE": 19.8}, "agreement": "The methods span 3.3 GPa, or 16% of their mean size.", "strain_at_the_peak_percent": {"r2SCAN": 9.0, "PBEsol": 14.0, "RPBE": 14.0}, "how_the_path_ends": {"r2SCAN": "The stress falls steeply or the crystal gives way between the peak and a strain of 9.2%.", "PBEsol and RPBE": "The stress passes through a smooth peak."}, "earlier_instability": "In r²SCAN the path becomes unstable at about 8.5% strain and 20.4 GPa, which is 98% of its highest stress, by a long elastic wave that runs along about (0.2, -0.7, 0.7) in x, y and z and moves the atoms along (0.2, 0.7, 0.7). Beyond that the crystal would leave this path. It may fail there, or turn into a less symmetric form that carries more, which wasn't followed.", "peak_stress_over_three_times_the_bulk_modulus_r2SCAN": 0.048, "unstrained_crystal": {"space_group": "Fddd (70)", "conventional_cell_to_which_the_indices_refer": {"r2SCAN": {"a_ang": 8.234, "b_ang": 4.782, "c_ang": 8.514}, "PBEsol": {"a_ang": 8.185, "b_ang": 4.764, "c_ang": 8.499}, "RPBE": {"a_ang": 8.318, "b_ang": 4.834, "c_ang": 8.601}}, "three_times_the_bulk_modulus_from_the_elastic_constants_r2SCAN_GPa": 438, "the_same_from_a_parabola_through_the_path's_first_three_points_r2SCAN_GPa": 437, "structure_r2SCAN": {"cell_ang": [[4.117, 0.0, -4.257], [0.0, 2.391, -4.257], [4.117, 2.391, 0.0]], "atoms_ang": ["Ti 0.000 0.000 0.000", "Ti 6.176 3.586 -6.386", "Si 2.778 2.391 -4.257", "Si 5.456 2.391 -4.257", "Si 3.397 1.195 -2.129", "Si 0.720 1.195 -2.129"]}}, "path_r2SCAN": {"columns": ["strain_percent", "stress_GPa", "energy_meV_per_atom", "volume_change_percent", "the_Ti–Si_bond_that_stretches_most_ang"], "rows": ["0.0 | 0.01 | 0.0 | 0.0 | 2.778", "0.8 | 3.32 | 3.6 | 2.4 | 2.807", "2.0 | 7.6 | 21.5 | 6.1 | 2.852", "4.0 | 13.2 | 80.3 | 12.5 | 2.932", "6.0 | 17.2 | 168.6 | 19.1 | 3.016", "8.0 | 20.0 | 279.9 | 25.9 | 3.107", "9.0 | 20.8 | 342.2 | 29.4 | 3.196"]}, "tests_of_stability_r2SCAN": {"columns": ["strain_percent", "lowest_phonon", "stiffness_of_the_softest_long_wave_GPa"], "rows": ["6.0 | 3.40 THz at q = (0, 0.667, 0) | 59.7", "8.0 | 2.17 THz at q = (0, 0.667, 0) | 26.7", "9.0 | 1.43 THz at q = (0, 0.667, 0) | -26.3"]}, "path_PBEsol_strain_percent_and_stress_GPa": "0.0 0.0; 0.8 3.42; 2.0 7.88; 4.0 13.7; 6.0 17.9; 8.0 20.8; 10.0 22.7; 11.0 22.9; 12.0 23.0; 14.0 23.1; 16.0 22.8; 18.0 22.3", "path_RPBE_strain_percent_and_stress_GPa": "0.0 0.0; 0.8 3.04; 2.0 6.97; 4.0 12.1; 6.0 15.8; 8.0 18.3; 9.5 19.5; 10.0 19.5; 10.2 19.6; 10.5 19.6; 11.0 19.6; 12.0 19.8; 14.0 19.8; 16.0 19.5; 18.0 18.8", "at_the_highest_stress_r2SCAN": {"space_group": "Fddd (70)", "stresses_xx_yy_zz_yz_xz_xy_GPa_tension_positive": [20.8, 20.8, 20.8, 0.0, 0.0, 0.0], "bonds_in_the_cell_with_their_lengths_unstrained_and_here_ang": ["4 Ti–Si: 2.78 to 3.20", "4 Si–Si: 2.79 to 3.14", "8 Ti–Si: 2.74 to 2.96", "8 Ti–Si: 2.55 to 2.75", "2 Si–Si: 2.68 to 2.86", "4 Si–Si: 2.52 to 2.66"], "structure": {"cell_ang": [[4.627, 0.0, -4.514], [0.0, 2.596, -4.514], [4.627, 2.596, 0.0]], "atoms_ang": ["Ti 0.000 0.000 0.000", "Ti 6.941 3.894 -6.770", "Si 3.196 2.596 -4.514", "Si 6.058 2.596 -4.514", "Si 3.745 1.298 -2.257", "Si 0.882 1.298 -2.257"]}}, "run_times": ["r²SCAN relaxation of the crystal, in VASP (6 atoms): 535 s on 32 vCPUs (AMD EPYC).", "r²SCAN relaxations along the path, in VASP, 5 runs (6 atoms): 965 to 1,836 s each on 32 vCPUs (AMD EPYC).", "r²SCAN single point at the peak, and a trial of moments, in VASP (6 atoms): 402 s on 32 vCPUs (AMD EPYC).", "r²SCAN phonons and stiffness of the unstrained crystal, in VASP (36 atoms): 5,038 s on 32 vCPUs (AMD EPYC).", "r²SCAN phonons and stiffness of the strained crystal, in VASP, 3 runs (36 atoms): 5,611 to 8,909 s each on 32 vCPUs (AMD EPYC, Intel Xeon).", "PBEsol relaxation of the crystal, in VASP (6 atoms): 117 s on 32 vCPUs (AMD EPYC).", "PBEsol relaxations along the path, in VASP (6 atoms): 865 s on 32 vCPUs (AMD EPYC).", "RPBE relaxation of the crystal, in VASP (6 atoms): 116 s on 32 vCPUs (Intel Xeon).", "RPBE relaxations along the path, in VASP, 2 runs (6 atoms): 723 to 1,245 s each on 32 vCPUs (AMD EPYC)."]}